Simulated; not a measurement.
{"formula": "Ca3P3N7", "space_group": "P2/c", "property": "dielectric response", "method": {"name": "r²SCAN perturbation theory, at 0 K", "program": "dft", "known_error": "In our tests against measurements, in r²SCAN, electronic permittivities of main-group and closed-shell compounds were typically 4% too high (65 crystals), and static ones under 20 were 4% off (85, mostly measured at room temperature)."}, "notes": ["The indices and the reflectance, at normal incidence, hold well below the gap and above the vibrations, and the polarisability is by Clausius and Mossotti's relation. A single permittivity is a mean over directions, and the single index and the reflectance follow from the mean electronic permittivity. The principal indices are listed lowest first, and the birefringence is their spread.", "Tensors have x along a and y in the plane of a and b, and a Born tensor is that of the atom at its site's listed position, with a row for each direction of the field. An element's sites are numbered in the structure's order.", "The listed frequencies are harmonic, at Γ and transverse, with each degenerate set given once. Stability away from Γ wasn't calculated.", "The remaining notes are on the crystal's structure and ground state.", "The gap in r²SCAN is typically 20 to 30% too narrow, by our tests."], "values": {"static_permittivity": 17.3, "electronic_permittivity": 4.34, "ionic_permittivity": 13.0, "refractive_index": 2.08, "principal_refractive_indices": [2.044, 2.076, 2.129], "birefringence": 0.084, "reflectance_below_the_gap": 0.123, "electronic_polarisability_Å3_per_formula_unit": 20.2, "static_permittivity_tensor": [[15.1, 0, -0.9], [0, 18.7, 0], [-0.9, 0, 18.3]], "electronic_permittivity_tensor": [[4.52, 0, -0.05], [0, 4.18, 0], [-0.05, 0, 4.32]], "born_charges_e": [{"site": "Ca1", "mean": 2.47, "tensor": [[2.88, 0, 0.01], [0, 2.05, 0], [0.11, 0, 2.48]]}, {"site": "Ca2", "mean": 2.55, "tensor": [[2.72, 0.1, -0.05], [0.07, 2.7, 0.18], [-0.05, 0.19, 2.24]]}, {"site": "P1", "mean": 3.6, "tensor": [[3.38, 0, -0.32], [0, 3.43, 0], [-0.63, 0, 3.99]]}, {"site": "P2", "mean": 3.38, "tensor": [[3.73, -0.3, -0.02], [-0.47, 2.86, 0.06], [0.03, -0.32, 3.55]]}, {"site": "N1", "mean": -2.54, "tensor": [[-2.65, 0, -0.75], [0, -1.8, 0], [-1.04, 0, -3.17]]}, {"site": "N2", "mean": -2.58, "tensor": [[-3.43, 0.54, 0.08], [0.47, -2.22, -0.02], [0.01, 0.05, -2.08]]}, {"site": "N3", "mean": -2.45, "tensor": [[-2.2, -0.39, -0.35], [-0.45, -2.91, -0.5], [-0.4, -0.58, -2.25]]}, {"site": "N4", "mean": -2.67, "tensor": [[-2.62, 0.33, 0.87], [0.45, -2.27, -0.22], [1.19, -0.06, -3.1]]}], "infrared_active_frequencies_cm-1": [102, 111, 128, 140, 174, 195, 197, 205, 208, 231, 251, 253, 335, 348, 363, 380, 393, 439, 448, 475, 513, 522, 592, 620, 672, 712, 734, 788, 822, 965, 1018, 1039, 1065, 1108, 1117, 1152], "permittivity_that_each_adds": [0.92, 3.2, 0.77, 1.73, 1.25, 0.03, 0.14, 0.03, 0.87, 0.01, 0.96, 1.03, 0.02, 0.0, 0.04, 0.01, 0.01, 0.0, 0.01, 0.41, 0.2, 0.0, 0.01, 0.0, 0.01, 0.17, 0.19, 0.11, 0.0, 0.32, 0.05, 0.14, 0.19, 0.04, 0.01, 0.06], "other_optical_frequencies_cm-1": [79, 81, 118, 143, 149, 151, 176, 184, 203, 219, 233, 249, 251, 285, 292, 317, 323, 358, 369, 400, 453, 454, 472, 520, 524, 529, 608, 673, 705, 769, 819, 859, 975, 996, 1022, 1076, 1086, 1121, 1154], "highest_polar_longitudinal_frequency_cm-1": 1215}, "structure": {"cell": {"a": 6.635, "b": 7.141, "c": 7.005, "beta": 104.67}, "sites": [["Ca", "2e", 0, 0.0276, 0.25], ["Ca", "4g", 0.2328, 0.4011, 0.935], ["P", "2f", 0.5, 0.1419, 0.25], ["P", "4g", 0.3197, 0.2102, 0.5754], ["N", "2f", 0.5, 0.6954, 0.25], ["N", "4g", 0.0969, 0.2886, 0.5728], ["N", "4g", 0.3192, 0.0196, 0.0976], ["N", "4g", 0.3791, 0.2805, 0.3684]], "relaxed_in": "r²SCAN", "starting_structure": "a guess, made by putting other elements into another crystal's structure, and relaxing or resizing it with learned potentials"}, "ground_state": {"method": "r²SCAN", "program": "dft", "energy_above_hull_meV_per_atom": 16, "magnetic_order": "none"}, "notes_on_the_results": {"notes": ["Of the 13.0 that the ions add to the mean permittivity, 3.20 comes from the vibration at 111 cm⁻¹ (kinetic energy 75% Ca and 15% N), 1.73 from that at 140 cm⁻¹ (78% Ca and 13% N) and 1.25 from that at 174 cm⁻¹ (65% Ca and 26% N). The lowest vibration that adds 0.1 or more is at 102 cm⁻¹ (93% Ca), and adds 0.92. The polar vibrations' mean frequency, weighted by what each adds and taken over inverse squares, is 149 cm⁻¹.", "The lowest optical vibration's kinetic energy is 73% N and 20% P, and the highest one's 86% N and 14% P.", "The structure's symmetry forbids piezoelectricity."]}, "run_times": {"this_property": ["r²SCAN DFPT Γ-point phonons, permittivity and Born charges with their ground state (26 atoms, 36 k-points, further k-points of its own for the field's response): 70 s on 16 vCPUs (Intel Xeon)."]}}